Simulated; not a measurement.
{"property": "ideal shear strength", "host": "Ta", "host_structure": "bcc", "load": "shear on (1 2 3) along [-1 -1 1]", "series": ["Ideal strengths of bcc Ta", "The ideal strength of bcc crystals in shear on (1 2 3) along [-1 -1 1]"], "definition": "The crystal's (1 2 3) planes, whose normal is z, are sheared evenly towards [-1 -1 1], which is x, with its atoms and the other five stresses relaxed. The ideal strength is the first peak of the true stress against the engineering strain, along a path that keeps the cell's periodicity and the symmetry that the load leaves. It is an upper bound for a crystal with no defects, and real ones usually fail far below it.", "method": "r²SCAN, PBEsol and RPBE each relaxed the crystal and followed its own path, in VASP 6.6.1 (a patched build), in a cell of 1 atom with 16,384 k-points and Methfessel–Paxton smearing of 0.16 eV. All values are from plane waves to 600 eV and the PAW dataset Ta_sv_GW. Stresses were corrected for the basis's Pulay stress. An optimiser of ours relaxed whatever the load's symmetry leaves free, until what was left should change the stress by about 1% or 0.02 GPa, though a point, even the peak, can be some 6% high where the crystal is about to give way. The highest point was then nudged, within that symmetry, and relaxed again more tightly. A fall of under 2% or 0.12 GPa isn't counted as a peak. The peak is the highest calculated point, so its strain can be off by half a step, and its stress can be about 2% low. The runs had no spin, and at the highest stress a start from parallel moments found no lower state. r²SCAN's path was tested near its highest stress, and further back if it was unstable there. The test took the phonons by finite displacements (Phonopy), at the 32 wavevectors of a supercell of 32 atoms with 152 k-points, and long waves in every direction from the elastic constants under that stress. It misses instabilities at other wavevectors, and any that has healed by that strain. Wavevectors are in the conventional cell's reciprocal vectors. There is no spin–orbit coupling, zero-point motion or temperature.", "known_errors": "On the cases calculated so far, the main method missed its check against published measurements, most of them taken from abstracts or at second hand: a crystal's lowest limit in shear differed from the stress at an indenter's first pop-in by 38% (1.9 GPa) at the median of 22 crystals, and was the higher in 12, and the order was right in 83% of the pairs whose measurements differ by over 30%. In a sample of cases, a finer k-mesh with less smearing moved most peaks by under 1%, but several metals' by up to 7%. Where a curve pauses, the mesh can also decide whether that pause counts as the first peak, and so change the value severalfold. Single points in a second code, our DFT code, on the same structures gave most peak stresses within 2%, and all over 1 GPa within 6%. A metal's first slope is less certain than its peak. ", "peak_stress_GPa": {"r2SCAN": 6.34, "PBEsol": 7.1, "RPBE": 6.1}, "agreement": "The methods span 1 GPa, or 15% of their mean size.", "strain_at_the_peak_percent": {"r2SCAN": 19.8, "PBEsol": 21.0, "RPBE": 20.0}, "how_the_path_ends": {"r2SCAN, PBEsol and RPBE": "The stress passes through a smooth peak."}, "earlier_instability": "In r²SCAN the path becomes unstable at about 16.7% strain and 6.12 GPa, which is 97% of its highest stress, by a soft phonon at q = (0.25, 0.25, 0.25). Beyond that the crystal would leave this path. It may fail there, or turn into a less symmetric form that carries more, which wasn't followed.", "peak_stress_over_modulus_under_this_load_r2SCAN": 0.112, "unstrained_crystal": {"space_group": "Im-3m (229)", "conventional_cell_to_which_the_indices_refer": {"r2SCAN": {"a_ang": 3.303}, "PBEsol": {"a_ang": 3.28}, "RPBE": {"a_ang": 3.337}}, "modulus_under_this_load_from_the_elastic_constants_r2SCAN_GPa": 57, "the_same_from_a_parabola_through_the_path's_first_three_points_r2SCAN_GPa": 54, "structure_r2SCAN": {"cell_ang": [[0.953, -2.039, 1.765], [0.953, 2.548, 0.883], [-2.86, 0.0, 0.0]], "atoms_ang": ["Ta 0.000 0.000 0.000"]}}, "path_r2SCAN": {"columns": ["strain_percent", "stress_GPa", "energy_meV_per_atom", "volume_change_percent", "strain_along_z_percent", "the_Ta–Ta_bond_that_stretches_most_ang"], "rows": ["0.0 | 0.0 | 0.0 | 0.0 | 0.0 | 3.303", "1.4 | 0.78 | 0.6 | 0.0 | 0.1 | 3.327", "3.5 | 1.99 | 3.8 | 0.0 | 0.3 | 3.364", "7.0 | 3.89 | 15.5 | 0.2 | 0.5 | 3.424", "10.5 | 5.24 | 33.8 | 0.3 | 0.7 | 3.485", "14.0 | 5.75 | 55.8 | 0.6 | 0.6 | 3.538", "17.5 | 6.23 | 79.8 | 0.8 | 0.8 | 3.6", "19.8 | 6.34 | 96.2 | 1.0 | 1.0 | 3.641", "21.0 | 6.32 | 105.3 | 1.1 | 1.2 | 3.665", "22.8 | 6.13 | 117.7 | 1.2 | 1.3 | 3.698", "24.5 | 5.68 | 129.6 | 1.4 | 1.5 | 3.732"]}, "tests_of_stability_r2SCAN": {"columns": ["strain_percent", "lowest_phonon", "stiffness_of_the_softest_long_wave_GPa"], "rows": ["10.5 | 1.25 THz at q = (0.25, 0.25, 0.25) | 27.8", "14.0 | 0.69 THz at q = (0.25, 0.25, 0.25) | 16.6", "17.5 | 0.38i THz at q = (0.25, 0.25, 0.25) | 10.4"]}, "path_PBEsol_strain_percent_and_stress_GPa": "0.0 0.0; 1.4 0.88; 3.5 2.15; 7.0 4.12; 10.5 5.48; 14.0 6.26; 17.5 6.92; 21.0 7.1; 22.8 6.91; 24.5 6.39", "path_RPBE_strain_percent_and_stress_GPa": "0.0 0.0; 1.4 0.73; 3.5 1.85; 7.0 3.59; 10.5 4.89; 14.0 5.53; 17.5 5.95; 20.0 6.1; 21.0 6.09; 22.8 5.92; 24.5 5.49", "at_the_highest_stress_r2SCAN": {"space_group": "P-1 (2)", "stresses_xx_yy_zz_yz_xz_xy_GPa_tension_positive": [-0.02, -0.01, 0.0, -0.01, 6.34, -0.01], "bonds_in_the_cell_with_their_lengths_unstrained_and_here_ang": ["1 Ta–Ta: 3.30 to 3.64", "1 Ta–Ta: 2.86 to 3.00", "1 Ta–Ta: 2.86 to 2.96", "1 Ta–Ta: 2.86 to 2.83", "1 Ta–Ta: 3.30 to 3.23", "1 Ta–Ta: 2.86 to 2.76", "1 Ta–Ta: 3.30 to 3.11"], "structure": {"cell_ang": [[1.288, -2.038, 1.783], [1.12, 2.592, 0.892], [-2.825, 0.0, 0.0]], "atoms_ang": ["Ta 0.000 0.000 0.000"]}}, "run_times": ["r²SCAN relaxation of the crystal, in VASP (1 atoms): 188 s on 16 vCPUs (AMD EPYC).", "r²SCAN relaxations along the path, in VASP, 5 runs (1 atoms): 1,223 to 1,805 s each on 16 vCPUs (AMD EPYC, Intel Xeon).", "r²SCAN single point at the peak, and a trial of moments, in VASP (1 atoms): 2,206 s on 16 vCPUs (AMD EPYC).", "r²SCAN phonons and stiffness of the unstrained crystal, in VASP (32 atoms): 1,752 s on 32 vCPUs (AMD EPYC).", "r²SCAN phonons and stiffness of the strained crystal, in VASP, 3 runs (32 atoms): 14,619 to 19,751 s each on 32 vCPUs (AMD EPYC).", "PBEsol relaxation of the crystal, in VASP (1 atoms): 48 s on 16 vCPUs (AMD EPYC).", "PBEsol relaxations along the path, in VASP, 3 runs (1 atoms): 408 to 1,260 s each on 16 vCPUs (AMD EPYC).", "RPBE relaxation of the crystal, in VASP (1 atoms): 32 s on 16 vCPUs (AMD EPYC).", "RPBE relaxations along the path, in VASP, 2 runs (1 atoms): 1,297 to 1,540 s each on 16 vCPUs (AMD EPYC)."]}